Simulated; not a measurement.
{"formula": "CsMnP2S7", "space_group": "C2", "property": "band gap", "method": {"name": "HSE06, without phonons or spin–orbit coupling", "program": "dft", "known_error": "In our tests on 44 magnetic insulators of 3d metals, HSE06 missed the measured gap, mostly an edge of absorption, by 0.7 eV on average, and was usually too wide."}, "notes": ["The least direct gap is taken within one spin.", "HSE06's band edges were sought on its k-mesh, at points where the ground state's bands lie at or near their edges, and where its own levels pointed to a narrower gap. So a place that symmetry doesn't fix is usually taken from those bands, and is only rough.", "HSE06 can hold up moments and open a false gap in a compound that is really a metal, as many with one d electron or a mixed valence are.", "Coordinates of k are in the reciprocal axes of the conventional cell.", "The remaining notes are on the crystal's structure and ground state.", "r²SCAN+rVV10 can give a metal moments that are too large, or that the real one lacks, and can choose the wrong order."], "caution": "The crystal's structure or ground state is in some doubt; see the notes after the results.", "values": {"band_gap_eV": 0.44, "gap_type": "indirect", "valence_top_at": "zone-boundary point k = (0, 0, 0.5)", "conduction_bottom_at": "near k = (0.92, 0, −0.22)", "least_direct_gap_eV": 0.87, "least_direct_gap_at": "zone-boundary point k = (0, 1, 0)"}, "structure": {"cell": {"a": 8.637, "b": 9.65, "c": 6.642, "beta": 97.4}, "sites": [["Cs", "2a", 0, 0, 0], ["Mn", "2b", 0, 0.406, 0.5], ["P", "4c", 0.1978, 0.7578, 0.5751], ["S", "2b", 0, 0.8919, 0.5], ["S", "4c", 0.1366, 0.592, 0.7271], ["S", "4c", 0.1569, 0.3812, 0.2355], ["S", "4c", 0.1926, 0.2352, 0.6723]], "relaxed_in": "r²SCAN+rVV10", "starting_structure": "a guess, made by putting other elements into another crystal's structure, and relaxing or resizing it with learned potentials"}, "ground_state": {"method": "r²SCAN+rVV10", "program": "dft", "energy_above_hull_meV_per_atom": 0, "band_gap_eV": 0.0, "magnetic_order": "ferromagnetic", "kind_of_order_is_decided_in_this_method": false}, "notes_on_the_results": {"notes": ["Both edges belong to the majority spin.", "The remaining notes are on the crystal's structure and ground state.", "The magnetic order is undecided, since the lowest states are too close to rank with confidence.", "The ground state's bands, in r²SCAN+rVV10, touch or overlap only slightly, and that functional can close a real gap."]}, "run_times": {"this_property": ["HSE06 single point with band energies, 2 runs (11 atoms, 75 k-points, spin-polarised): 43 s (bands at 6 k-points) and 46 s (bands at 5 k-points) on 16 vCPUs (AMD EPYC).", "HSE06 single point with band energies (11 atoms, 75 k-points, bands at 6 k-points, spin-polarised): 45 s on 32 vCPUs (Intel Xeon).", "PBEsol+U single point, 2 runs (11 atoms, 12 k-points, spin-polarised): 9 s each on 4 vCPUs (Intel Xeon).", "PBEsol+U search for the lowest filling of the orbitals (11 atoms, 12 k-points, spin-polarised, light settings): 8 s on 4 vCPUs (Intel Xeon).", "Together these used 49 vCPU-minutes."]}}